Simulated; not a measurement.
{"formula": "Ti5P2Te4", "space_group": "R-3m", "property": "orbital make-up of the electronic states", "method": {"name": "r²SCAN+rVV10, with Löwdin's projections of the states", "program": "our DFT code", "known_error": "In our tests on 61 crystals, our DFT code and VASP agreed within 0.05 eV on a centre and 1 point on a share nine times in ten, but another choice of orbitals often changes a share by 10 to 60% of itself, and typically moves a centre by 0.1 eV, or by 0.3 for an early metal's d and 0.7 for a metal's p."}, "notes": ["Our DFT code projects the states on free atoms' orbitals, made orthogonal by Löwdin's method, and our own script averages over energy, so counts and shares are approximate.", "A shell's centre is the mean energy of the middle 80% of its filled states, over all its element's atoms, and its marks are the means around their 10% and 90% points. Its count includes its share of the bonds, so a formally empty shell has one too.", "Energies are from the Fermi level, and states are counted down to −17 eV. A shell may have gaps between its marks, so its centre is a mean and needn't be a level. Weight in a distant band can pull a mark far out, and the centre too.", "Densities of states are of both spins, and are converged to about 5%, except beside narrow peaks and in dips. Those at the Fermi level are averaged over about 0.1 eV, so beside a steep edge they take in its tail.", "The rest of the states lies in shells that aren't named, such as most elements' outer s, or in no orbital, as between the atoms. Most metals' empty p shells aren't projected on, so their neighbours' counts and shares take in part of that weight.", "These states are calculated without spin–orbit coupling, which would split Te 5p."], "structure": {"cell": {"a": 3.65, "c": 58.514}, "sites": [["Ti", "3a", 0, 0, 0], ["Ti", "6c", 0, 0, 0.0631], ["Ti", "6c", 0, 0, 0.4399], ["P", "6c", 0, 0, 0.249], ["Te", "6c", 0, 0, 0.1375], ["Te", "6c", 0, 0, 0.3637]], "relaxed_in": "r²SCAN+rVV10", "starting_structure": "a guess, made by putting other elements into another crystal's structure, and relaxing or resizing it with learned potentials"}, "values": {"filled_shells": {"Ti 3d": {"electrons_per_atom": 3.0, "centre_eV": -2.32, "lower_mark_eV": -6.3, "upper_mark_eV": -0.4}, "P 3p": {"electrons_per_atom": 3.9, "centre_eV": -4.11, "lower_mark_eV": -5.7, "upper_mark_eV": -2.8}, "Te 5s": {"electrons_per_atom": 1.8, "centre_eV": -11.78, "lower_mark_eV": -13.3, "upper_mark_eV": -8.9}, "Te 5p": {"electrons_per_atom": 4.3, "centre_eV": -3.55, "lower_mark_eV": -6.0, "upper_mark_eV": -1.3}}, "states_at_the_fermi_level_per_eV_per_atom": 0.34, "mean_states_per_eV_per_atom_in_ranges_from_the_fermi_level": {"−1.5 to 0 eV": 0.56, "−0.3 to 0 eV": 0.32, "0 to 0.3 eV": 0.39, "0 to 1.5 eV": 1.01}, "shares_at_the_fermi_level_percent": {"Ti 3d": 82, "Te 5p": 11, "P 3p": 2, "Te 5s": 1, "the rest": 4}, "states_at_the_fermi_level_per_eV_per_atom_of_its_element": {"Ti 3d": 0.62, "P 3p": 0.036, "Te 5s": 0.007, "Te 5p": 0.1}}, "ground_state": {"method": "r²SCAN+rVV10", "program": "our DFT code", "energy_above_hull_meV_per_atom": 29, "magnetic_order": "none"}, "notes_on_the_results": {"notes": ["Within 1.5 eV of the Fermi level the density of states, per eV and atom and averaged over about 0.1 eV, is highest (2.00) at +1.45 eV. Within 1.5 eV of the Fermi level it is lowest (0.26) at −0.10 eV."]}, "run_times": {"this_property": ["Our DFT code, r²SCAN+rVV10 single point with density of states (11 atoms, 11×11×11 k-mesh, 21×21×21 k-mesh for the density of states): 73 s on 16 vCPUs (AMD EPYC)."]}}